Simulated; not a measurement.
{"property": "energy of slip along a plane", "host": "BeO", "host_structure": "wurtzite", "slip": "slip by 1/3[-1 -1 2 3] on (1 1 -2 2)", "series": ["The slip by 1/3[-1 -1 2 3] on (1 1 -2 2) in wurtzite crystals", "Slip in wurtzite BeO"], "definition": "It's the generalised stacking-fault energy: the excess over the perfect crystal, for each unit of area, as the crystal above a plane slips on that below. Its highest value is the unstable fault energy, and isn't a dislocation's Peierls barrier. On the straight path the atoms and the cell relax only along the normal. On the free path they also relax sideways, at right angles to the vector. No atom relaxes along the vector, and the plane keeps its smallest cell, so a lower route may exist. Where the plane has unlike gaps between its layers of atoms, the curve is for one of them, which the structure shows.", "method": "r²SCAN, with plane waves and PAW, in a leaning periodic cell of 76 atoms with no vacuum, and one slip plane in its 22 Å. The learned potential PET-MAD mapped 187 shifts, up to 1.8 Å to either side of the straight path. Its lowest route gave the free path's starts. The plane waves faded out smoothly about a cutoff of 540 eV, with Gaussian smearing of 0.05 eV, and energies are taken to zero width. It was relaxed on 6×5×1 k-points, and its energy is on 10×9×1. The DFT code's search for lower electronic states ran on each final structure, and included magnetic ones. HSE06, PBEsol and LDA repeated the highest points as single points on r²SCAN's structures, at 510, 510 and 510 eV. The structures were scaled by 1.000 for PBEsol and 0.990 for LDA, which brings the pure host to that functional's own volume. HSE06 took the coarser mesh, and its energies add r²SCAN's change from that to the finer one. There is no spin–orbit coupling, and no vibration or temperature. Neighbours are listed out to 2.00 Å, or to 1.22 times the nearest one's distance if that is more.", "known_errors": "The energy of slip hasn't been checked against measurements. Cells half as long again moved six curves' tops by 0.3% on average. A search on a wider grid, with about four times the points, found no lower unbroken path for any of 20 curves drawn at random.", "geometry_r2SCAN": {"vector_in_the_printed_cells_ang": [0.0, 5.133, 0.0], "its_length_ang": 5.133, "gap_between_the_atomic_planes_ang": 0.865}, "straight_path": {"highest_energy_mJ_per_m2": {"r2SCAN": 3324, "HSE06": 3289, "PBEsol": 3228, "LDA": 3465}, "agreement": "The methods agree on the sign. They span 237, or 7% of their mean size.", "its_share_of_the_vector": 0.71, "steepest_slope_r2SCAN_GPa": 43.74, "curve_r2SCAN": {"share_of_the_vector": [0.062, 0.125, 0.188, 0.25, 0.312, 0.375, 0.438, 0.5, 0.562, 0.625, 0.688, 0.71, 0.75, 0.812, 0.875, 0.938], "energy_mJ_per_m2": [621, 1579, 2267, 2583, 2541, 2142, 1696, 1889, 2514, 3039, 3303, 3324, 3267, 2922, 2122, 795], "restoring_stress_GPa": [30.32, 26.82, 15.64, 4.23, -7.01, -16.57, -6.52, 16.66, 19.33, 12.78, 3.48, 0.13, -5.66, -16.64, -34.46, -42.5], "expansion_along_the_normal_ang": [0.07, 0.19, 0.29, 0.33, 0.3, 0.21, 0.14, 0.15, 0.24, 0.34, 0.44, 0.46, 0.47, 0.41, 0.25, 0.07], "gap_on_the_mesh_eV": [8.19, 6.95, 6.26, 6.05, 6.18, 6.78, 7.71, 7.53, 6.42, 5.72, 5.51, 5.54, 5.68, 6.09, 6.97, 8.29], "shortest_distance_across_the_plane_ang": ["Be–O 1.51", "Be–O 1.48", "Be–O 1.48", "Be–O 1.49", "Be–O 1.51", "Be–O 1.54", "Be–O 1.66", "Be–O 1.58", "Be–O 1.50", "Be–O 1.48", "Be–O 1.47", "Be–O 1.47", "Be–O 1.47", "Be–O 1.47", "Be–O 1.46", "Be–O 1.48"]}, "at_the_highest_point_r2SCAN": {"on_the_coarser_mesh_mJ_per_m2": 3324, "nearest_inequivalent_atoms": [{"element": "Be", "height_ang": -1.79, "neighbours_ang": "1 O at 1.599, 1 O at 1.607, 1 O at 1.642, 1 O at 1.681", "bader_charge_e": 1.76}, {"element": "O", "height_ang": -1.01, "neighbours_ang": "1 Be at 1.599, 1 Be at 1.607, 1 Be at 1.643", "bader_charge_e": -1.74}, {"element": "Be", "height_ang": -0.74, "neighbours_ang": "1 O at 1.473, 1 O at 1.560, 1 O at 1.643", "bader_charge_e": 1.74}, {"element": "O", "height_ang": 0.74, "neighbours_ang": "1 Be at 1.473, 1 Be at 1.552, 1 Be at 1.636", "bader_charge_e": -1.74}, {"element": "Be", "height_ang": 0.97, "neighbours_ang": "1 O at 1.601, 1 O at 1.609, 1 O at 1.636", "bader_charge_e": 1.77}, {"element": "O", "height_ang": 1.76, "neighbours_ang": "1 Be at 1.601, 1 Be at 1.609, 1 Be at 1.646, 1 Be at 1.679", "bader_charge_e": -1.78}], "cell_ang": [[4.661, 0.0, 0.0], [0.0, 5.133, 0.0], [-2.33, 0.507, 22.229]], "atoms_ang": ["O 0.777 0.699 0.520", "O 1.554 3.265 0.520", "Be 3.107 3.721 0.796", "Be 3.884 1.154 0.796", "O 3.107 5.126 1.666", "O 3.884 2.560 1.666", "Be 0.777 3.015 1.942", "Be 1.554 0.449 1.942", "O 0.777 4.421 2.810", "O 1.554 1.855 2.810", "Be 3.107 2.310 3.087", "Be 3.884 4.876 3.087", "O 3.107 3.716 3.959", "O 3.884 1.149 3.959", "Be 0.777 1.604 4.234", "Be 1.554 4.171 4.234", "O 0.777 3.010 5.099", "O 1.554 0.444 5.099", "Be 3.107 0.899 5.377", "Be 3.884 3.465 5.377", "O 3.107 2.305 6.257", "O 3.884 4.871 6.257", "Be 0.777 0.194 6.529", "Be 1.554 2.760 6.529", "O 0.777 1.599 7.377", "O 1.554 4.166 7.377", "Be 3.107 4.621 7.660", "Be -0.777 2.055 7.660", "O 3.107 0.894 8.575", "O -0.777 3.460 8.575", "Be 0.777 3.916 8.847", "Be 1.554 1.349 8.847", "O 0.777 5.321 9.626", "O 1.554 2.755 9.626", "Be 3.107 3.210 9.904", "Be -0.777 0.644 9.904", "O 3.107 3.128 11.374", "O -0.777 0.561 11.374", "Be 0.777 1.016 11.613", "Be 1.554 3.583 11.613", "O 0.777 2.422 12.395", "O 1.554 4.988 12.395", "Be 3.107 0.311 12.695", "Be -0.777 2.877 12.695", "O 3.107 1.717 13.602", "O -0.777 4.283 13.602", "Be 0.777 4.738 13.863", "Be 1.554 2.172 13.863", "O 0.777 1.011 14.717", "O 1.554 3.578 14.717", "Be -1.554 4.033 15.004", "Be -0.777 1.467 15.004", "O -1.554 5.439 15.881", "O -0.777 2.872 15.881", "Be 0.777 3.328 16.149", "Be 1.554 0.761 16.149", "O 0.777 4.733 17.017", "O 1.554 2.167 17.017", "Be -1.554 2.622 17.297", "Be -0.777 5.188 17.297", "O -1.554 4.028 18.168", "O -0.777 1.462 18.168", "Be 0.777 1.917 18.441", "Be 1.554 4.483 18.441", "O 0.777 3.323 19.311", "O 1.554 0.756 19.311", "Be -1.554 1.211 19.588", "Be -0.777 3.778 19.588", "O -1.554 2.617 20.458", "O -0.777 5.183 20.458", "Be 0.777 0.506 20.733", "Be 1.554 3.072 20.733", "O 0.777 1.912 21.603", "O 1.554 4.478 21.603", "Be -1.554 4.933 21.879", "Be -0.777 2.367 21.879"]}}, "free_path": {"highest_energy_mJ_per_m2": {"r2SCAN": 2992, "HSE06": 2939, "PBEsol": 2935, "LDA": 3172}, "agreement": "The methods agree on the sign. They span 237, or 8% of their mean size.", "its_share_of_the_vector": 0.69, "curve_r2SCAN": {"share_of_the_vector": [0.062, 0.125, 0.188, 0.25, 0.312, 0.375, 0.438, 0.5, 0.562, 0.625, 0.688, 0.75, 0.812, 0.875, 0.938], "energy_mJ_per_m2": [591, 1513, 2155, 2418, 2388, 2012, 1402, 1462, 2276, 2814, 2992, 2894, 2602, 1977, 780], "restoring_stress_GPa": [28.9, 25.92, 13.66, 3.43, -5.69, -17.74, -15.24, 21.31, 22.48, 11.2, 0.38, -6.01, -12.84, -28.36, -40.8], "expansion_along_the_normal_ang": [0.06, 0.18, 0.29, 0.34, 0.32, 0.23, 0.14, 0.14, 0.23, 0.34, 0.46, 0.49, 0.43, 0.26, 0.07], "move_to_the_side_ang": [0.0, 0.0, 0.0, 0.0, 0.0, 0.0, 0.0, 0.0, 0.0, 0.0, 0.0, 0.0, 0.0, 0.0, 0.0], "gap_on_the_mesh_eV": [8.27, 7.18, 6.6, 6.46, 6.53, 6.98, 8.03, 8.06, 6.5, 5.86, 5.98, 6.29, 6.64, 7.22, 8.28], "shortest_distance_across_the_plane_ang": ["Be–O 1.53", "Be–O 1.50", "Be–O 1.50", "Be–O 1.51", "Be–O 1.52", "Be–O 1.52", "Be–O 1.57", "Be–O 1.54", "Be–O 1.49", "Be–O 1.48", "Be–O 1.49", "Be–O 1.50", "Be–O 1.49", "Be–O 1.48", "Be–O 1.48"]}, "at_the_highest_point_r2SCAN": {"on_the_coarser_mesh_mJ_per_m2": 2992, "nearest_inequivalent_atoms": [{"element": "Be", "height_ang": -1.77, "neighbours_ang": "1 O at 1.569, 1 O at 1.611, 1 O at 1.670, 1 O at 1.677", "bader_charge_e": 1.76}, {"element": "O", "height_ang": -0.99, "neighbours_ang": "1 Be at 1.556, 1 Be at 1.569, 1 Be at 1.611", "bader_charge_e": -1.74}, {"element": "Be", "height_ang": -0.73, "neighbours_ang": "1 O at 1.492, 1 O at 1.556, 1 O at 1.588", "bader_charge_e": 1.75}, {"element": "O", "height_ang": 0.73, "neighbours_ang": "1 Be at 1.492, 1 Be at 1.556, 1 Be at 1.570", "bader_charge_e": -1.74}, {"element": "Be", "height_ang": 1.07, "neighbours_ang": "1 O at 1.570, 1 O at 1.591, 1 O at 1.618", "bader_charge_e": 1.76}, {"element": "O", "height_ang": 1.8, "neighbours_ang": "1 Be at 1.591, 1 Be at 1.619, 1 Be at 1.660, 1 Be at 1.672", "bader_charge_e": -1.77}], "cell_ang": [[4.661, 0.0, 0.0], [0.0, 5.133, 0.0], [-2.33, 0.392, 22.226]], "atoms_ang": ["O 0.773 0.699 0.518", "O 1.550 3.265 0.518", "Be 3.104 3.721 0.795", "Be 3.881 1.154 0.795", "O 3.104 5.126 1.664", "O 3.880 2.560 1.664", "Be 0.773 3.015 1.940", "Be 1.550 0.449 1.940", "O 0.773 4.421 2.808", "O 1.550 1.855 2.808", "Be 3.103 2.310 3.087", "Be 3.881 4.876 3.087", "O 3.105 3.716 3.958", "O 3.880 1.149 3.958", "Be 0.773 1.604 4.231", "Be 1.550 4.171 4.231", "O 0.773 3.010 5.096", "O 1.550 0.444 5.096", "Be 3.102 0.899 5.380", "Be 3.882 3.465 5.380", "O 3.110 2.305 6.258", "O 3.874 4.871 6.258", "Be 0.774 0.194 6.523", "Be 1.550 2.760 6.523", "O 0.780 1.599 7.373", "O 1.544 4.166 7.373", "Be 3.085 4.621 7.667", "Be -0.761 2.055 7.667", "O 3.146 0.894 8.586", "O -0.822 3.460 8.586", "Be 0.764 3.916 8.837", "Be 1.559 1.349 8.837", "O 0.849 0.189 9.619", "O 1.474 2.755 9.619", "Be 2.941 3.210 9.872", "Be -0.617 0.644 9.872", "O 3.124 3.012 11.339", "O -0.800 0.446 11.340", "Be 0.664 0.901 11.673", "Be 1.659 3.467 11.672", "O 0.801 2.307 12.405", "O 1.522 4.873 12.405", "Be 3.096 5.328 12.672", "Be -0.772 2.762 12.672", "O 3.109 1.601 13.587", "O -0.785 4.168 13.587", "Be 0.750 4.623 13.867", "Be 1.574 2.057 13.867", "O 0.777 0.896 14.717", "O 1.547 3.462 14.717", "Be -1.554 3.917 14.997", "Be -0.783 1.351 14.997", "O -1.557 5.323 15.872", "O -0.780 2.757 15.872", "Be 0.771 3.212 16.147", "Be 1.553 0.646 16.147", "O 0.774 4.618 17.013", "O 1.550 2.052 17.013", "Be -1.557 2.507 17.292", "Be -0.781 5.073 17.292", "O -1.557 3.912 18.162", "O -0.780 1.346 18.162", "Be 0.773 1.801 18.438", "Be 1.551 4.368 18.438", "O 0.774 3.207 19.306", "O 1.550 0.641 19.306", "Be -1.557 1.096 19.584", "Be -0.780 3.662 19.584", "O -1.557 2.502 20.452", "O -0.780 5.068 20.452", "Be 0.773 0.391 20.729", "Be 1.550 2.957 20.729", "O 0.773 1.796 21.598", "O 1.550 4.363 21.598", "Be -1.557 4.818 21.875", "Be -0.780 2.252 21.875"]}}, "perfect_crystal_r2SCAN": {"space_group": "P6_3mc (186)", "unstrained_cell_to_which_the_indices_refer": {"a_ang": 2.691, "b_ang": 2.691, "c_ang": 4.371, "alpha": 90.0, "beta": 90.0, "gamma": 120.0}, "bulk_modulus_at_fixed_shape_and_sites_GPa": 225, "unstrained_gap_eV": 8.56, "atoms": [{"element": "O", "neighbours_ang": "3 Be at 1.643, 1 Be at 1.651", "bader_charge_e": -1.76}, {"element": "Be", "neighbours_ang": "3 O at 1.643, 1 O at 1.651", "bader_charge_e": 1.76}]}, "run_times": ["r²SCAN relaxation of the perfect crystal, in the DFT code (4 atoms): 10 s on 8 vCPUs (AMD EPYC).", "a search of paths of slip on the learned potential PET-MAD (44 atoms): 133 s on 16 vCPUs (AMD EPYC).", "r²SCAN single points of the perfect crystal, in the DFT code (76 atoms): 135 s on 8 vCPUs (AMD EPYC).", "r²SCAN relaxations and single points along a slip, in the DFT code, 32 runs (76 atoms): 113 to 212 s each on 16 vCPUs (AMD EPYC).", "HSE06 single points on r²SCAN's structures, in the DFT code (76 atoms): 425 s on 32 vCPUs (AMD EPYC).", "PBEsol search for the perfect crystal's volume, in the DFT code (4 atoms): 4 s on 8 vCPUs (AMD EPYC).", "PBEsol single points on r²SCAN's structures, in the DFT code, 3 runs (76 atoms): 78 to 140 s each on 16 vCPUs (AMD EPYC, Intel Xeon, Intel Xeon 6975P-C).", "LDA search for the perfect crystal's volume, in the DFT code (4 atoms): 4 s on 8 vCPUs (AMD EPYC).", "LDA single points on r²SCAN's structures, in the DFT code, 3 runs (76 atoms): 42 to 254 s each on 16 vCPUs (AMD EPYC, Intel Xeon)."]}